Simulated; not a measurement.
{"material": "R3m Sb₂TeSe₂(0001) on Pn-3m Cu₂O(111)", "family": "junctions of semiconductors and insulators", "design": {"substrate": "Cu2O", "film": "Sb2TeSe2", "fit": 1}, "method": "One abrupt interface between two stoichiometric slabs in vacuum, at 0 K, with the film strained to the substrate. Indices are on the axes of each space group's standard setting. Each crystal was relaxed beforehand in r²SCAN+rVV10 in VASP. The learned potential PET-MAD ranked its faces and endings, and with D3 chose the arrangement, and but for magnetic metals and some other magnets set the film's thinning and inner displacements and each slab's far face, which DFT holds as they are. r²SCAN+rVV10 in our DFT code (PAW, 480 eV, dipole correction) relaxed up to 6 Å on each side of the interface, and the same atoms of each slab alone, for up to three pairs of endings. The values are those of the pair with the highest work of separation less the cost of its two cuts, which is the potential's less what the bare slabs gain in DFT. Band edges are those of the unstrained bulk crystals in HSE06, plus any spin–orbit shift, lined up by the atoms' potentials in each slab's middle, and followed to the interface along any field there. The spin–orbit shifts of Sb₂TeSe₂ are HSE06's own, on that build. They're how far the whole zone's edges move, against the mean potential, when the coupling is turned on. The spin–orbit shifts of Cu₂O are from r²SCAN in VASP. A bare slab's levels follow its field only until a band edge reaches the Fermi level, but the dipole follows it all the way, as the joined cell's levels do.", "check_against_measurements": {"summary": "The valence offsets were compared with published measurements on 103 pairs, whatever face was measured, and the conduction offsets on 40, many of them derived from measured gaps. They were 0.91 and 0.93 eV off (root mean square). Half of the valence offsets were within 0.38 eV, but 19 missed by over 1 eV, and the worst by 3.9 eV. Sorted afterwards, those with a face that is said to be made neutral by a partly filled plane, or with a warning of a field, did no better than predicting no change, and those with a gap of over 6 eV were about 1.2 eV off. The work and the dipole are unchecked. About a fifth of the library was added after this comparison: most of its magnets, ordered alloys and semimetals, every crystal of over 24 atoms, and those with Pr, Nd or a noble gas.", "properties": {"valence offset": {"bar": "missed, with a mean error in a change of 0.92 eV, against a bar of 0.35 and 1.76 for predicting no change", "least_change_taken_as_resolved": "0.95 eV"}, "conduction offset": {"bar": "missed, with a mean error in a change of 0.70 eV, against a bar of 0.35 and 1.42 for predicting no change", "least_change_taken_as_resolved": "0.95 eV"}}}, "known_limit": "Our DFT code often warns that a k-mesh, which is shifted off Γ, lacks the crystal's symmetry. For 107 bulk crystals with that warning, the HSE06 gaps were within 0.1 eV of VASP's. Its effect on the slabs is untested.", "warnings": ["Nothing tests how far the two crystals would react in time, or whether this interface could be grown. Other faces, endings or oxygen contents can give very different values."], "caution": "Some of these results are doubtful; see the notes after them.", "substrate": {"formula": "Cu2O", "space_group": "Pn-3m", "lattice_lengths_A": [4.24, 4.24, 4.24], "face": "(111)", "cells_in_the_ending": 1, "outer_planes_before_relaxing": "O, Cu₄ at 0.6 Å, O at 1.2 Å, O at 2.4 Å", "on_the_relaxed_bare_face": "each element's outermost atom lies at a depth of 0.0 Å for O and 0.7 Å for Cu", "hse06_gap_eV": 1.95, "r2scan_rvv10_gap_without_spin_orbit_coupling_eV": 0.79, "spin_orbit_coupling_included": true, "bare_ionisation_energy_eV": 5.73, "bare_electron_affinity_eV": 3.77}, "film": {"formula": "Sb2TeSe2", "space_group": "R3m", "lattice_lengths_A": [4.113, 4.113, 29.757], "face": "(0001)", "cells_in_the_ending": 1, "outer_planes_before_relaxing": "Te, Sb at 1.8 Å", "on_the_relaxed_bare_face": "each element's outermost atom lies at a depth of 0.0 Å for Te, 1.8 Å for Sb and 3.8 Å for Se", "note": "The lattice lengths are the unstrained crystal's, and the bare levels the strained film's.", "hse06_gap_eV": 0.33, "r2scan_rvv10_gap_without_spin_orbit_coupling_eV": 0.57, "spin_orbit_coupling_included": true, "bare_ionisation_energy_eV": null, "bare_electron_affinity_eV": null}, "fit": "7 cells of Sb₂TeSe₂(0001) on 3 of Cu₂O(111), with [41-50] along [1-21], in 93.4 Å² and 267 atoms; the film is strained by −4.6% and −4.6% in the plane and +5.3% along its normal", "values": {"valence_offset_eV": 0.3, "conduction_offset_eV": -1.32, "work_of_separation_J_per_m2": 0.78, "shortest_distance_across_A": 2.2, "interface_dipole_eV": -0.66, "alignment": "straddling (type I), with the lower conduction edge in Sb₂TeSe₂ and the higher valence edge in Sb₂TeSe₂"}, "standard_errors": {"valence_offset_eV": 0.06, "conduction_offset_eV": 0.06, "interface_dipole_eV": 0.06}, "definitions": {"valence_offset_eV": "The film's valence edge less the substrate's.", "conduction_offset_eV": "The film's conduction edge less the substrate's.", "work_of_separation_J_per_m2": "The energy to part the interface into two relaxed slabs, with the film still strained.", "shortest_distance_across_A": "The shortest distance between an atom of the substrate and one of the film.", "interface_dipole_eV": "How far joining raises the film's levels against the substrate's, from where a common vacuum level puts them.", "standard_errors": "Rough allowances for tied endings, a field in a slab, charge in r²SCAN's bands or a semimetal's gap on the k-mesh. They aren't statistical, and leave out the method's own error."}, "search": ["the learned potential PET-MAD, with D3's dispersion, relaxed 32 placings, and has a work of separation of 0.75 J/m² for this one", "Cu₂O ends, before relaxing and in one cell of its face, in O, Cu₄ at 0.6 Å, O at 1.2 Å, O at 2.4 Å", "Sb₂TeSe₂ ends, before relaxing and in one cell of its face, in Te, Sb at 1.8 Å"], "other_endings": [], "bonding": "shortest distance across 2.20 Å (Sb–O, the film's atom first); contacts within 1.17 times their covalent radii and 0.7 Å of both atoms' shortest: Sb–O 1.1 per nm² at 2.20 Å, Te–Cu 3.2 per nm² at 2.43 Å", "structure": {"cell_A": [[0.0, 10.385, 0.0], [-8.994, -5.193, 0.0], [0.0, 0.0, 64.8]], "symbols": "O Cu Cu Cu Cu O O Cu Cu Cu Cu O O Cu Cu Cu Cu O O Cu Cu Cu Cu O O Cu Cu Cu Cu O O Cu Cu Cu Cu O O Cu Cu Cu Cu O O Cu Cu Cu Cu O O Cu Cu Cu Cu O O Cu Cu Cu Cu O O Cu Cu Cu Cu O O Cu Cu Cu Cu O O Cu Cu Cu Cu O O Cu Cu Cu Cu O O Cu Cu Cu Cu O O Cu Cu Cu Cu O O Cu Cu Cu Cu O O Cu Cu Cu Cu O O Cu Cu Cu Cu O O Cu Cu Cu Cu O O Cu Cu Cu Cu O O Cu Cu Cu Cu O O Cu Cu Cu Cu O O Cu Cu Cu Cu O O Cu Cu Cu Cu O O Cu Cu Cu Cu O O Cu Cu Cu Cu O Se Sb Se Sb Te Se Sb Se Sb Te Se Sb Se Sb Te Se Sb Se Sb Te Se Sb Se Sb Te Se Sb Se Sb Te Se Sb Se Sb Te Se Sb Se Sb Te Se Sb Se Sb Te Se Sb Se Sb Te Se Sb Se Sb Te Se Sb Se Sb Te Se Sb Se Sb Te Se Sb Se Sb Te Se Sb Se Sb Te Se Sb Se Sb Te Se Sb Se Sb Te Se Sb Se Sb Te Se Sb Se Sb Te Se Sb Se Sb Te Se Sb Se Sb Te", "substrate_atoms": 162, "positions_from_the_learned_potential_A": [[-3.0, 1.24, 6.75], [-5.93, 2.38, 7.63], [-1.51, 0.47, 7.42], [-4.48, 0.44, 7.4], [-3.02, 2.92, 7.41], [-6.0, -0.49, 7.9], [-6.01, 3.45, 9.19], [-5.99, -0.22, 9.74], [-4.52, 2.62, 9.86], [-7.49, 2.6, 9.86], [-3.01, -0.02, 9.77], [-3.01, 1.71, 10.38], [-6.0, 0.0, 11.58], [-3.0, 1.73, 12.19], [-7.49, 4.33, 12.19], [-4.5, 4.33, 12.19], [-6.0, 1.73, 12.19], [-6.0, 3.46, 12.8], [-3.0, 1.73, 14.02], [-6.0, 3.46, 14.64], [-1.5, 0.87, 14.64], [-4.5, 0.87, 14.64], [-3.0, 3.46, 14.64], [-6.0, 0.0, 15.25], [-6.0, 3.46, 16.47], [-6.0, 0.0, 17.08], [-4.5, 2.6, 17.08], [-7.49, 2.6, 17.08], [-3.0, 0.0, 17.08], [-3.0, 1.73, 17.7], [-6.0, 0.0, 18.92], [-3.0, 1.73, 19.53], [-7.49, 4.33, 19.53], [-4.5, 4.33, 19.53], [-6.0, 1.73, 19.53], [-6.0, 3.46, 20.14], [-3.0, 1.73, 21.37], [-6.0, 3.46, 21.98], [-1.5, 0.87, 21.98], [-4.5, 0.87, 21.98], [-3.0, 3.46, 21.98], [-6.0, 0.0, 22.57], [-6.01, 3.45, 23.8], [-6.08, -0.0, 24.39], [-4.49, 2.61, 24.43], [-7.5, 2.58, 24.44], [-2.98, 0.03, 24.38], [-3.0, 1.75, 25.07], [-6.11, -0.01, 26.22], [-3.13, 1.31, 26.9], [-7.46, 4.3, 26.64], [-4.55, 4.31, 26.63], [-6.0, 1.77, 26.64], [-6.0, 3.46, 27.26], [-6.0, 6.44, 6.75], [-8.93, -2.82, 7.63], [-4.51, 5.67, 7.42], [-7.47, 5.64, 7.4], [-6.02, -2.27, 7.41], [-0.0, 9.9, 7.9], [-0.02, 3.45, 9.19], [-8.99, 4.97, 9.74], [-7.52, -2.58, 9.86], [-1.5, 2.6, 9.86], [-6.0, 5.18, 9.77], [-6.01, 6.91, 10.38], [0.0, 0.0, 11.58], [-6.0, -3.46, 12.19], [-1.5, 4.33, 12.19], [-7.49, -0.87, 12.19], [-0.0, 1.73, 12.19], [-0.0, 3.46, 12.8], [-6.0, -3.46, 14.02], [-0.0, 3.46, 14.64], [-4.5, 6.06, 14.64], [-7.49, 6.06, 14.64], [-6.0, -1.73, 14.64], [0.0, 0.0, 15.25], [-8.99, -1.73, 16.47], [0.0, 0.0, 17.08], [-7.49, -2.6, 17.08], [-1.5, 2.6, 17.08], [-6.0, 5.19, 17.08], [-6.0, -3.46, 17.7], [0.0, 0.0, 18.92], [-6.0, -3.46, 19.53], [-1.5, 4.33, 19.53], [-7.49, -0.87, 19.53], [-8.99, -3.46, 19.53], [-8.99, -1.73, 20.14], [-6.0, -3.46, 21.37], [-8.99, -1.73, 21.98], [-4.5, 6.06, 21.98], [-7.49, -4.33, 21.98], [-6.0, -1.73, 21.98], [-8.99, -5.19, 22.57], [-0.02, 3.48, 23.8], [-8.97, -5.14, 24.4], [-7.52, -2.6, 24.42], [-1.51, 2.62, 24.46], [-6.02, 5.19, 24.41], [-6.02, -3.46, 25.02], [-8.97, -5.13, 26.23], [-5.66, 7.11, 26.86], [-1.43, 4.33, 26.75], [-7.6, -0.94, 26.77], [-0.03, 1.82, 26.76], [-0.04, 3.46, 27.49], [-8.99, 1.24, 6.75], [-2.93, 7.57, 7.63], [-7.5, 0.47, 7.42], [-1.48, 5.64, 7.4], [-0.03, 8.12, 7.41], [-3.0, 4.71, 7.9], [-3.01, -1.74, 9.19], [-2.99, 4.97, 9.74], [-1.52, 7.81, 9.86], [-4.49, -2.59, 9.86], [-0.01, 5.18, 9.77], [-0.01, 6.91, 10.38], [-3.0, 5.19, 11.58], [-8.99, 1.73, 12.19], [-4.5, -0.87, 12.19], [-1.5, -0.87, 12.19], [-3.0, 6.92, 12.19], [-3.0, -1.73, 12.8], [-8.99, 1.73, 14.02], [-3.0, -1.73, 14.64], [-7.49, 0.87, 14.64], [-1.5, 6.06, 14.64], [-0.0, 8.65, 14.64], [-3.0, 5.19, 15.25], [-3.0, 8.65, 16.47], [-3.0, 5.19, 17.08], [-1.5, 7.79, 17.08], [-4.5, -2.6, 17.08], [0.0, 5.19, 17.08], [-8.99, 1.73, 17.7], [-3.0, 5.19, 18.92], [-8.99, 1.73, 19.53], [-4.5, -0.87, 19.53], [-1.5, -0.87, 19.53], [-3.0, 6.92, 19.53], [-3.0, 8.65, 20.14], [0.0, 6.92, 21.37], [-3.0, 8.65, 21.98], [-7.49, 0.87, 21.98], [-1.5, 6.06, 21.98], [0.0, 8.65, 21.98], [-3.0, 5.19, 22.57], [-3.0, -1.72, 23.8], [-2.99, 5.15, 24.39], [-1.49, 7.77, 24.38], [-4.53, -2.59, 24.36], [-0.0, 5.2, 24.45], [-0.0, 6.92, 25.09], [-2.98, 5.16, 26.22], [-0.4, 7.17, 26.91], [-4.55, -0.89, 26.59], [-1.55, -0.83, 26.59], [-3.01, 6.96, 26.59], [-3.03, -1.71, 27.12], [-0.13, 3.46, 58.05], [-6.98, -2.47, 56.46], [-7.42, -0.25, 54.55], [-0.13, 3.47, 52.6], [-0.56, 5.69, 50.74], [-7.41, -0.24, 47.6], [-0.13, 3.47, 46.0], [-0.56, 5.69, 44.11], [-7.42, -0.24, 42.16], [-0.13, 3.47, 40.3], [-0.56, 5.69, 37.16], [-7.41, -0.24, 35.56], [-0.12, 3.46, 33.21], [-5.67, 1.18, 31.82], [-7.36, -0.19, 29.86], [-5.27, -0.99, 58.05], [-3.13, -1.73, 56.46], [-3.56, 0.5, 54.55], [-5.27, -0.98, 52.6], [-5.7, 1.24, 50.74], [-3.56, 0.5, 47.6], [-5.27, -0.98, 46.0], [-5.7, 1.24, 44.11], [-3.56, 0.5, 42.16], [-5.27, -0.98, 40.3], [-5.7, 1.24, 37.16], [-3.56, 0.5, 35.56], [-5.26, -1.03, 33.79], [-1.88, 1.91, 31.55], [-3.63, 0.79, 29.25], [-6.56, 5.69, 58.05], [-4.41, 4.95, 56.46], [-4.85, 7.17, 54.55], [-6.56, 5.69, 52.6], [-6.99, -2.47, 50.74], [-4.84, 7.18, 47.6], [-6.56, 5.69, 46.0], [-6.98, -2.47, 44.11], [-4.85, 7.18, 42.16], [-6.56, 5.69, 40.3], [-6.98, -2.47, 37.16], [-4.84, 7.18, 35.56], [-6.7, 5.6, 33.57], [-3.12, -1.73, 30.41], [-5.03, 6.96, 29.24], [-1.42, -0.25, 58.05], [-8.27, 4.21, 56.46], [-8.7, -3.96, 54.55], [-1.42, -0.24, 52.6], [-1.85, 1.98, 50.74], [-8.7, -3.95, 47.6], [-1.42, -0.24, 46.0], [-1.84, 1.98, 44.11], [-8.7, -3.95, 42.16], [-1.42, -0.24, 40.3], [-1.84, 1.98, 37.16], [-8.7, -3.95, 35.56], [-1.46, -0.22, 33.79], [-6.89, -2.47, 31.56], [-8.65, -4.01, 29.86], [-2.7, 6.43, 58.05], [-0.56, 5.69, 56.46], [-0.99, 7.91, 54.55], [-2.7, 6.43, 52.6], [-3.13, -1.73, 50.74], [-0.99, 7.92, 47.6], [-2.7, 6.43, 46.0], [-3.13, -1.73, 44.11], [-0.99, 7.92, 42.16], [-2.7, 6.43, 40.3], [-3.13, -1.73, 37.16], [-0.99, 7.92, 35.56], [-2.66, 6.46, 33.79], [-8.32, 4.22, 31.81], [-0.67, 7.85, 29.26], [-3.99, 2.72, 58.05], [-1.85, 1.98, 56.46], [-2.28, 4.2, 54.55], [-3.99, 2.72, 52.6], [-4.42, 4.95, 50.74], [-2.27, 4.21, 47.6], [-3.99, 2.72, 46.0], [-4.41, 4.95, 44.11], [-2.28, 4.21, 42.16], [-3.99, 2.72, 40.3], [-4.41, 4.95, 37.16], [-2.27, 4.21, 35.56], [-3.98, 2.91, 33.57], [-0.59, 5.77, 31.55], [-2.32, 4.21, 29.85], [-7.84, 1.98, 58.05], [-5.7, 1.24, 56.46], [-6.13, 3.46, 54.55], [-7.84, 1.98, 52.6], [-8.27, 4.21, 50.74], [-6.13, 3.47, 47.6], [-7.84, 1.98, 46.0], [-8.27, 4.21, 44.11], [-6.13, 3.47, 42.16], [-7.84, 1.98, 40.3], [-8.27, 4.21, 37.16], [-6.13, 3.47, 35.56], [-7.68, 1.89, 33.57], [-4.36, 5.0, 31.81], [-6.12, 3.47, 30.11]], "relaxed_positions_A": [[-3.0, 1.24, 6.75], [-5.93, 2.38, 7.63], [-1.51, 0.47, 7.42], [-4.48, 0.44, 7.4], [-3.02, 2.92, 7.41], [-6.0, -0.49, 7.9], [-6.01, 3.45, 9.19], [-5.99, -0.22, 9.74], [-4.52, 2.62, 9.86], [-7.49, 2.6, 9.86], [-3.01, -0.02, 9.77], [-3.01, 1.71, 10.38], [-6.0, 0.0, 11.58], [-3.0, 1.73, 12.19], [-7.49, 4.33, 12.19], [-4.5, 4.33, 12.19], [-6.0, 1.73, 12.19], [-6.0, 3.46, 12.8], [-3.0, 1.73, 14.02], [-6.0, 3.46, 14.64], [-1.5, 0.87, 14.64], [-4.5, 0.87, 14.64], [-3.0, 3.46, 14.64], [-6.0, 0.0, 15.25], [-6.0, 3.46, 16.47], [-6.0, 0.0, 17.08], [-4.5, 2.6, 17.08], [-7.49, 2.6, 17.08], [-3.0, 0.0, 17.08], [-3.0, 1.73, 17.7], [-6.0, 0.0, 18.92], [-3.0, 1.73, 19.53], [-7.49, 4.33, 19.53], [-4.5, 4.33, 19.53], [-6.0, 1.73, 19.53], [-6.0, 3.46, 20.14], [-3.0, 1.73, 21.37], [-6.0, 3.46, 21.98], [-1.5, 0.87, 21.98], [-4.5, 0.87, 21.98], [-3.0, 3.46, 21.98], [-6.0, -0.0, 22.58], [-6.01, 3.46, 23.8], [-6.04, -0.02, 24.42], [-4.5, 2.6, 24.4], [-7.52, 2.59, 24.4], [-3.0, -0.0, 24.42], [-3.0, 1.73, 25.01], [-6.05, -0.04, 26.25], [-3.06, 1.44, 26.86], [-7.51, 4.31, 26.64], [-4.54, 4.33, 26.64], [-6.02, 1.76, 26.64], [-6.02, 3.47, 27.22], [-6.0, 6.44, 6.75], [-8.93, -2.82, 7.63], [-4.51, 5.67, 7.42], [-7.47, 5.64, 7.4], [-6.02, -2.27, 7.41], [-0.0, 9.9, 7.9], [-0.02, 3.45, 9.19], [-8.99, 4.97, 9.74], [-7.52, -2.58, 9.86], [-1.5, 2.6, 9.86], [-6.0, 5.18, 9.77], [-6.01, 6.91, 10.38], [0.0, 0.0, 11.58], [-6.0, -3.46, 12.19], [-1.5, 4.33, 12.19], [-7.49, -0.87, 12.19], [0.0, 1.73, 12.19], [0.0, 3.46, 12.8], [-6.0, -3.46, 14.02], [0.0, 3.46, 14.64], [-4.5, 6.06, 14.64], [-7.49, 6.06, 14.64], [-6.0, -1.73, 14.64], [0.0, 0.0, 15.25], [-8.99, -1.73, 16.47], [0.0, 0.0, 17.08], [-7.49, -2.6, 17.08], [-1.5, 2.6, 17.08], [-6.0, 5.19, 17.08], [-6.0, -3.46, 17.7], [0.0, 0.0, 18.92], [-6.0, -3.46, 19.53], [-1.5, 4.33, 19.53], [-7.49, -0.87, 19.53], [-8.99, -3.46, 19.53], [-8.99, -1.73, 20.14], [-6.0, -3.46, 21.37], [-8.99, -1.73, 21.98], [-4.5, 6.06, 21.98], [-7.49, -4.33, 21.98], [-6.0, -1.73, 21.98], [-8.99, -5.19, 22.59], [-0.01, 3.47, 23.8], [-9.02, -5.17, 24.42], [-7.51, -2.59, 24.42], [-1.5, 2.59, 24.41], [-6.01, 5.2, 24.4], [-6.02, -3.46, 25.03], [-9.07, -5.16, 26.26], [-5.75, 7.02, 26.88], [-1.43, 4.34, 26.79], [-7.56, -0.95, 26.79], [-0.09, 1.79, 26.78], [-0.03, 3.45, 27.5], [-8.99, 1.24, 6.75], [-2.93, 7.57, 7.63], [-7.5, 0.47, 7.42], [-1.48, 5.64, 7.4], [-0.03, 8.12, 7.41], [-3.0, 4.71, 7.9], [-3.01, -1.74, 9.19], [-2.99, 4.97, 9.74], [-1.52, 7.81, 9.86], [-4.49, -2.59, 9.86], [-0.01, 5.18, 9.77], [-0.01, 6.91, 10.38], [-3.0, 5.19, 11.58], [-8.99, 1.73, 12.19], [-4.5, -0.87, 12.19], [-1.5, -0.87, 12.19], [-3.0, 6.92, 12.19], [-3.0, -1.73, 12.8], [-8.99, 1.73, 14.02], [-3.0, -1.73, 14.64], [-7.49, 0.87, 14.64], [-1.5, 6.06, 14.64], [0.0, 8.65, 14.64], [-3.0, 5.19, 15.25], [-3.0, 8.65, 16.47], [-3.0, 5.19, 17.08], [-1.5, 7.79, 17.08], [-4.5, -2.6, 17.08], [0.0, 5.19, 17.08], [-8.99, 1.73, 17.7], [-3.0, 5.19, 18.92], [-8.99, 1.73, 19.53], [-4.5, -0.87, 19.53], [-1.5, -0.87, 19.53], [-3.0, 6.92, 19.53], [-3.0, 8.65, 20.14], [0.0, 6.92, 21.37], [-3.0, 8.65, 21.98], [-7.49, 0.87, 21.98], [-1.5, 6.06, 21.98], [0.0, 8.65, 21.98], [-3.0, 5.19, 22.59], [-3.01, -1.74, 23.81], [-2.98, 5.19, 24.42], [-1.51, 7.78, 24.43], [-4.52, -2.59, 24.42], [-0.02, 5.19, 24.42], [-0.01, 6.91, 25.04], [-2.97, 5.21, 26.25], [-0.28, 7.09, 26.88], [-4.52, -0.92, 26.78], [-1.6, -0.86, 26.79], [-2.99, 6.97, 26.8], [-3.05, -1.73, 27.6], [-0.09, 3.46, 58.05], [-6.94, -2.47, 56.45], [-7.37, -0.25, 54.54], [-0.09, 3.47, 52.59], [-0.52, 5.69, 50.74], [-7.37, -0.24, 47.59], [-0.09, 3.47, 45.99], [-0.52, 5.69, 44.1], [-7.37, -0.24, 42.15], [-0.09, 3.47, 40.29], [-0.52, 5.69, 37.15], [-7.37, -0.24, 35.55], [-0.1, 3.46, 33.26], [-5.64, 1.2, 31.85], [-7.33, -0.22, 29.87], [-5.23, -0.99, 58.05], [-3.09, -1.73, 56.45], [-3.52, 0.5, 54.54], [-5.23, -0.98, 52.59], [-5.66, 1.24, 50.74], [-3.52, 0.5, 47.59], [-5.23, -0.98, 45.99], [-5.66, 1.24, 44.1], [-3.52, 0.5, 42.15], [-5.23, -0.98, 40.29], [-5.66, 1.24, 37.15], [-3.52, 0.5, 35.55], [-5.21, -1.04, 33.77], [-1.86, 1.92, 31.54], [-3.65, 1.03, 29.18], [-6.51, 5.69, 58.05], [-4.37, 4.95, 56.45], [-4.8, 7.17, 54.54], [-6.52, 5.69, 52.59], [-6.94, -2.47, 50.74], [-4.8, 7.18, 47.59], [-6.51, 5.69, 45.99], [-6.94, -2.47, 44.1], [-4.8, 7.18, 42.15], [-6.52, 5.69, 40.29], [-6.94, -2.47, 37.15], [-4.8, 7.18, 35.55], [-6.63, 5.61, 33.59], [-3.07, -1.7, 29.8], [-5.17, 6.83, 29.23], [-1.37, -0.24, 58.05], [-8.23, 4.21, 56.45], [-8.66, -3.95, 54.54], [-1.38, -0.24, 52.59], [-1.8, 1.98, 50.74], [-8.65, -3.95, 47.59], [-1.38, -0.24, 45.99], [-1.8, 1.98, 44.1], [-8.66, -3.95, 42.15], [-1.38, -0.24, 40.29], [-1.8, 1.98, 37.15], [-8.66, -3.95, 35.55], [-1.44, -0.23, 33.77], [-6.88, -2.47, 31.59], [-8.66, -4.0, 29.86], [-2.66, 6.43, 58.05], [-0.52, 5.69, 56.45], [-0.95, 7.91, 54.54], [-2.66, 6.43, 52.59], [-3.09, -1.73, 50.74], [-0.95, 7.92, 47.59], [-2.66, 6.43, 45.99], [-3.09, -1.73, 44.1], [-0.95, 7.92, 42.15], [-2.66, 6.43, 40.29], [-3.09, -1.72, 37.15], [-0.95, 7.92, 35.55], [-2.62, 6.49, 33.77], [-8.28, 4.23, 31.85], [-0.41, 7.76, 29.21], [-3.94, 2.72, 58.05], [-1.8, 1.98, 56.45], [-2.23, 4.21, 54.54], [-3.95, 2.73, 52.59], [-4.37, 4.95, 50.74], [-2.23, 4.21, 47.59], [-3.94, 2.73, 45.99], [-4.37, 4.95, 44.1], [-2.23, 4.21, 42.15], [-3.95, 2.73, 40.29], [-4.37, 4.95, 37.15], [-2.23, 4.21, 35.55], [-3.95, 2.88, 33.58], [-0.54, 5.76, 31.57], [-2.27, 4.24, 29.85], [-7.8, 1.98, 58.05], [-5.66, 1.24, 56.45], [-6.09, 3.46, 54.54], [-7.8, 1.98, 52.59], [-8.23, 4.21, 50.74], [-6.08, 3.47, 47.59], [-7.8, 1.98, 45.99], [-8.23, 4.21, 44.1], [-6.09, 3.47, 42.15], [-7.8, 1.98, 40.29], [-8.23, 4.21, 37.15], [-6.09, 3.47, 35.55], [-7.67, 1.92, 33.58], [-4.33, 4.99, 31.84], [-6.09, 3.47, 30.13]], "largest_force_eV_per_A": 0.052}, "notes_on_the_results": {"warnings": ["The slab of Sb₂TeSe₂ carries a field, by which its levels are put 0.40 eV lower at the interface than in its middle. The values are less sure for that.", "In the slab of Sb₂TeSe₂, the elements' potentials have shifted from the bulk's by amounts that differ by 0.30 eV, and their mean places its edges.", "Alone, the slab of Sb₂TeSe₂ has states deep in its gap, as a face that isn't fully reconstructed does. Its bare levels, the dipole and the work may therefore be far from a real surface's, and so may the line-up where the crystals hardly bond.", "Spin–orbit coupling may close or invert Sb₂TeSe₂'s gap, so its edges may be out by a few tenths of an eV.", "The joined cell has next to no gap in r²SCAN, so the offsets depend on how the states there are filled.", "The joined cell has rearranged, moving an atom of Sb in Sb₂TeSe₂ by 1.9 Å, and another search could end elsewhere.", "The crystals have begun to react or mix, and the values include that. These atoms have lost at least half of their shortest bonds to their own crystal, and are bonded to the other: 1 Sb of Sb₂TeSe₂ (from Se to O).", "Alone, the slab of Cu₂O has rearranged, moving an atom of Cu by 1.2 Å. Its bare levels are that slab's, and the work is measured against it.", "The comparison with measurements had no search of the whole zone, and took every spin–orbit shift from r²SCAN, so it doesn't test how the edges of Sb₂TeSe₂ are found here."], "why_null": "Values of bare_ionisation_energy_eV and bare_electron_affinity_eV that aren't known to be sound are left out."}, "run_times": ["structure search with the learned potential PET-MAD and D3 (267 atoms): 724 s on 16 vCPUs (AMD EPYC).", "r²SCAN+rVV10 potentials and edges of a bulk crystal in our DFT code, 2 runs (5 to 6 atoms): 6 s each on 16 vCPUs (AMD EPYC).", "HSE06 band edges of a bulk crystal in our DFT code, 2 runs (5 to 6 atoms): 9 to 21 s each on 16 vCPUs (AMD EPYC, Intel Xeon).", "r²SCAN+rVV10 relaxation of a slab in our DFT code, 3 runs (105 to 267 atoms): 107 to 3,404 s each on 16 vCPUs (AMD EPYC).", "r²SCAN+rVV10 single point of a slab in our DFT code (267 atoms): 1,210 s on 60 vCPUs (Intel Xeon).", "r²SCAN+rVV10 single point of a slab in our DFT code, 2 runs (105 to 162 atoms): 117 to 501 s each on 16 vCPUs (AMD EPYC).", "HSE06 band edges of Cu₂O, at listed points and over the zone, in our DFT code (6 atoms): 9 s on 16 vCPUs (AMD EPYC).", "HSE06 band edges of Sb₂TeSe₂, at listed points and over the zone, in our DFT code (5 atoms): 22 s on 16 vCPUs (Intel Xeon).", "HSE06 band edges of Sb₂TeSe₂ over the zone, without and with spin–orbit coupling, each started from r²SCAN, in our DFT code (5 atoms): 251 s on 16 vCPUs (Intel Xeon)."]}